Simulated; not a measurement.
{"solid": "Zr7P4", "about": "A crystal that was calculated as a possible film or rival in conductors' atomic layer deposition. It may be unstable, or no solid at these temperatures. It was relaxed from a database's structure, with no shaking. No other forms were searched, so this needn't be the lowest or the usual one.", "method": "Plane-wave PAW DFT, with no Hubbard U or spin–orbit coupling. rev-vdW-DF2 made the structures, and the other functionals are single points on those. Each energy had a search for lower electronic states, and is extrapolated to no smearing. optB88-vdW is close kin to rev-vdW-DF2, so their agreement shows little, and RPBE has no dispersion, which leaves layered and molecular crystals strained or unbound. Every functional's thermal terms come from rev-vdW-DF2's harmonic phonons (by phonopy), at a fixed volume, with no electronic, magnetic or configurational entropy. Melting, sublimation and other changes of phase are ignored.", "lab_check": "This sort of solid hasn't been checked against measurements here.", "formation_in_eV_an_atom": {"from": "solid Zr and black phosphorus", "static_energy": {"rev-vdW-DF2": -1.224, "r²SCAN+rVV10": -1.319, "optB88-vdW": -1.196, "RPBE": -1.178}, "agreement_on_that": "The methods agree on the sign, and range over 0.14 eV an atom, or 11% of their mean.", "enthalpy_at_298_K": {"rev-vdW-DF2": -1.223, "r²SCAN+rVV10": -1.318, "optB88-vdW": -1.195, "RPBE": -1.177}, "free_energy_at_200_°C": {"rev-vdW-DF2": -1.195, "r²SCAN+rVV10": -1.29, "optB88-vdW": -1.167, "RPBE": -1.149}, "free_energy_at_300_°C": {"rev-vdW-DF2": -1.188, "r²SCAN+rVV10": -1.284, "optB88-vdW": -1.161, "RPBE": -1.143}, "free_energy_at_400_°C": {"rev-vdW-DF2": -1.182, "r²SCAN+rVV10": -1.278, "optB88-vdW": -1.155, "RPBE": -1.137}}, "in_rev-vdW-DF2": {"space_group": "C2/m (12)", "volume_in_Å³_an_atom": 18.5, "shortest_distances_in_Å": {"P–Zr": 2.582, "Zr–Zr": 3.02}, "structure": {"cell": {"a_Å": 3.612, "b_Å": 8.105, "c_Å": 14.761, "alpha": 104.504, "beta": 90.0, "gamma": 102.874}, "fractional_positions": "Zr 0.3398 0.6796 0.0308; Zr 0.9964 0.9928 0.3335; Zr 0.1769 0.3537 0.5427; Zr 0.8231 0.6463 0.4573; Zr 0.5683 0.1366 0.1668; Zr 0.0000 0.0000 0.0000; Zr 0.4317 0.8634 0.8332; Zr 0.7950 0.5900 0.2033; Zr 0.0036 0.0072 0.6665; Zr 0.8050 0.6100 0.6904; Zr 0.2050 0.4100 0.7967; Zr 0.1950 0.3900 0.3096; Zr 0.6602 0.3204 0.9692; Zr 0.5000 0.0000 0.5000; P 0.6268 0.2536 0.4000; P 0.9373 0.8745 0.1480; P 0.3732 0.7464 0.6000; P 0.3695 0.7390 0.3401; P 0.0627 0.1255 0.8520; P 0.8224 0.6449 0.8894; P 0.6305 0.2610 0.6599; P 0.1776 0.3551 0.1106"}, "phonons": {"atoms_in_the_supercell": 66, "highest_in_cm⁻¹_with_no_LO–TO_splitting": 392, "zero_point_energy_in_eV_an_atom": 0.039, "entropy_at_298_K_in_J/K_a_mole_of_formula_units": 306.0}}, "run_times": ["rev-vdW-DF2 relaxation of a crystal (22 atoms): 104 s on 16 vCPUs (Intel Xeon).", "rev-vdW-DF2 single point, with a search for lower electronic states (22 atoms): 73 s on 16 vCPUs (AMD EPYC).", "r²SCAN+rVV10 single point, with a search for lower electronic states (22 atoms): 172 s on 16 vCPUs (AMD EPYC).", "optB88-vdW single point, with a search for lower electronic states (22 atoms): 76 s on 16 vCPUs (AMD EPYC).", "RPBE single point, with a search for lower electronic states (22 atoms): 81 s on 16 vCPUs (AMD EPYC).", "rev-vdW-DF2 forces for phonopy's finite displacements, in the DFT code (66 atoms): 861 s on 16 vCPUs (AMD EPYC)."]}